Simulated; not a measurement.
{"formula": "AlSnP14", "space_group": "Pnma", "property": "orbital make-up of the electronic states", "method": {"name": "r²SCAN, with Löwdin's projections of the states", "program": "our DFT code", "known_error": "In our tests on 61 crystals, our DFT code and VASP agreed within 0.05 eV on a centre and 1 point on a share nine times in ten, but another choice of orbitals often changes a share by 10 to 60% of itself, and typically moves a centre by 0.1 eV, or by 0.3 for an early metal's d and 0.7 for a metal's p."}, "notes": ["Our DFT code projects the states on free atoms' orbitals, made orthogonal by Löwdin's method, and our own script averages over energy, so counts and shares are approximate.", "A shell's centre is the mean energy of the middle 80% of its filled states, over all its element's atoms, and its marks are the means around their 10% and 90% points. Its count includes its share of the bonds, so a formally empty shell has one too.", "Energies are from the Fermi level, and states are counted down to −17 eV. A shell may have gaps between its marks, so its centre is a mean and needn't be a level. Weight in a distant band can pull a mark far out, and the centre too.", "Densities of states are of both spins, and are converged to about 5%, except beside narrow peaks and in dips. Those at the Fermi level are averaged over about 0.1 eV, so beside a steep edge they take in its tail.", "The rest of the states lies in shells that aren't named, such as most elements' outer s, or in no orbital, as between the atoms.", "These states are calculated without spin–orbit coupling, which would split Sn 5p."], "structure": {"cell": {"a": 12.822, "b": 9.761, "c": 10.687}, "sites": [["Al", "4c", 0.1703, 0.25, 0.0103], ["Sn", "4c", 0.3264, 0.25, 0.4205], ["P", "4c", 0.0254, 0.25, 0.1535], ["P", "4c", 0.0968, 0.25, 0.6066], ["P", "4c", 0.314, 0.25, 0.1595], ["P", "4c", 0.4514, 0.25, 0.7812], ["P", "8d", 0.0268, 0.5796, 0.1445], ["P", "8d", 0.0567, 0.0803, 0.2882], ["P", "8d", 0.0893, 0.5756, 0.5921], ["P", "8d", 0.1424, 0.0515, 0.8797], ["P", "8d", 0.1911, 0.0791, 0.682]], "relaxed_in": "r²SCAN", "starting_structure": "a guess, made by putting other elements into another crystal's structure, and relaxing or resizing it with learned potentials"}, "values": {"filled_shells": {"Al 3p": {"electrons_per_atom": 1.8, "centre_eV": null, "lower_mark_eV": null, "upper_mark_eV": -2.9}, "Sn 5s": {"electrons_per_atom": 1.8, "centre_eV": -6.95, "lower_mark_eV": -10.4, "upper_mark_eV": -2.5}, "Sn 5p": {"electrons_per_atom": 1.9, "centre_eV": -4.55, "lower_mark_eV": -11.0, "upper_mark_eV": -2.1}, "P 3p": {"electrons_per_atom": 3.4, "centre_eV": -5.41, "lower_mark_eV": -11.3, "upper_mark_eV": -2.5}}, "states_at_the_fermi_level_per_eV_per_atom": 0.26, "mean_states_per_eV_per_atom_in_ranges_from_the_fermi_level": {"−1.5 to 0 eV": 0.042, "−0.3 to 0 eV": 0.2, "0 to 0.3 eV": 0.37, "0 to 1.5 eV": 0.56}, "shares_at_the_fermi_level_percent": {"P 3p": 66, "Sn 5p": 5, "Al 3p": 4, "the rest": 24}, "states_at_the_fermi_level_per_eV_per_atom_of_its_element": {"Al 3p": 0.19, "Sn 5s": 0.009, "Sn 5p": 0.21, "P 3p": 0.2}}, "ground_state": {"method": "r²SCAN", "program": "our DFT code", "energy_above_hull_meV_per_atom": 68, "magnetic_order": "none"}, "notes_on_the_results": {"notes": ["Part of Al 3p lies far down, among the s bands, which pull its lower mark down to −14.3 eV, and can pull its centre too, which comes out at −6.67 eV, so neither is given as a value.", "Within 1.5 eV of the Fermi level the density of states, per eV and atom and averaged over about 0.1 eV, is highest (0.71) at +1.40 eV. Unaveraged, it is under 0.002, as in a gap or a very light band, from about −1.58 to −0.38 eV.", "The remaining notes are on the crystal's structure and ground state.", "The ground state's Fermi level lies about 0.4 eV above a gap of about 1.2 eV, with 4 electrons between them for every 64 atoms."]}, "run_times": {"this_property": ["Our DFT code, r²SCAN single point with density of states (64 atoms, 48 k-points, 210-point k-mesh for the density of states): 3.8 min on 16 vCPUs (AMD EPYC)."]}}